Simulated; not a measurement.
{"series": "Core-level shifts of the host's atoms around an interstitial guest next to a vacancy of O in monoclinic HfO₂", "what_changes": "the guest and the charge, and with them at times the shape or the kind of site", "about": "These values are gathered from the members' own records, and the series may have further members that aren't given here. A pair of members is compared in the methods that have both. The methods disagree on it if two put it in opposite orders, each by more than any stated margin, and it's otherwise too close to tell if one is within that margin. Signs are counted likewise. A percentage is null where the mean size is within the margin. Agreement between methods doesn't show that they're right.", "quantities": [{"quantity": "the Hf 4f shift of the defect's own Hf, or else of the one whose bonds it changes most, or if our count of bonds finds none, of the one within 5.5 Å that has the largest initial-state shift, against its own site in the perfect crystal (or, if it's on none, the mean of the sites), in eV", "methods_and_checks": ["Each is a ΔSCF shift in VASP, with a whole core hole, on r²SCAN's structure in a cell of 144 sites, and is positive for a higher binding energy. A small v is a vacancy. This method missed its lab check: r²SCAN's shifts of hosts' atoms were a mean 56% off those measured for the same bonds at surfaces, at interfaces and in films, mostly too large at charged defects and too small at neutral ones, and its shifts of guests were 89% off. That of Si–H in silicon had the wrong sign, and no metal's line was checked. In our tests on a few gas molecules, this PAW file for Hf, with its frozen core, made Hf 4f shifts from the HfO₂ molecule's line about 0.3 eV (19%) larger than all-electron ΔSCF's in PySCF."], "members": [{"member": "v_O–H_i(+1)", "note": "The Hf is on or near a site of its own, 2.1 Å from the nearest part of the defect, and has 6 O at 2.03 to 2.18 Å and 1 H at 2.17 Å. The empty site of O is of kind 2 of 2, which has 3 Hf at 2.04 to 2.14 Å in the perfect crystal. The H fills the vacancy, so this is simply H on that site.", "r²SCAN": 0.41, "HSE06": 0.43, "PBEsol": 0.39}, {"member": "v_O–H_i(-1)", "note": "The Hf is on or near a site of its own, 2.0 Å from the nearest part of the defect, and has 1 H at 1.97 Å and 6 O at 2.07 to 2.28 Å. The empty site of O is of kind 1 of 2, which has 4 Hf at 2.14 to 2.25 Å in the perfect crystal.", "r²SCAN": -1.21, "HSE06": -1.28, "PBEsol": -1.08}], "agreement": {"margin": 0.1, "all methods": {"on_each_member's_sign": {"agree": 2, "disagree": 0}, "on_each_pair's_order": {"agree": 1, "disagree": 0}}, "HSE06 against r²SCAN": {"on_each_member's_sign": {"agree": 2, "disagree": 0}, "on_each_pair's_order": {"agree": 1, "disagree": 0}, "mean_difference": -0.025, "mean_absolute_difference_as_percent_of_the_mean_size": 5.6, "mean_absolute_difference_in_changes_between_members_as_percent_of_their_mean_size": 5.6}, "PBEsol against r²SCAN": {"on_each_member's_sign": {"agree": 2, "disagree": 0}, "on_each_pair's_order": {"agree": 1, "disagree": 0}, "mean_difference": 0.055, "mean_absolute_difference_as_percent_of_the_mean_size": 9.3, "mean_absolute_difference_in_changes_between_members_as_percent_of_their_mean_size": 9.3}}}, {"quantity": "the O 1s shift of any O that is bonded to H, or else of the defect's own O, or else of the one whose bonds it changes most, or if our count of bonds finds none, of the one within 5.5 Å that has the largest initial-state shift, against its own site in the perfect crystal (or, if it's on none, the mean of the sites), in eV", "methods_and_checks": ["Each is a ΔSCF shift in VASP, with a whole core hole, on r²SCAN's structure in a cell of 144 sites, and is positive for a higher binding energy. A small v is a vacancy. This method missed its lab check: r²SCAN's shifts of hosts' atoms were a mean 56% off those measured for the same bonds at surfaces, at interfaces and in films, mostly too large at charged defects and too small at neutral ones, and its shifts of guests were 89% off. That of Si–H in silicon had the wrong sign, and no metal's line was checked."], "members": [{"member": "v_O–H_i(+1)", "note": "The O is on or near a site of its own, 2.4 Å from the nearest part of the defect, and has 4 Hf at 2.13 to 2.30 Å. It was chosen for its initial-state shift. The empty site of O is of kind 2 of 2, which has 3 Hf at 2.04 to 2.14 Å in the perfect crystal. The H fills the vacancy, so this is simply H on that site.", "r²SCAN": 0.45, "HSE06": 0.46, "PBEsol": 0.43}, {"member": "v_O–H_i(-1)", "note": "The O is on or near a site of its own, 2.2 Å from the nearest part of the defect, and has 4 Hf at 2.09 to 2.28 Å. It was chosen for its initial-state shift. The empty site of O is of kind 1 of 2, which has 4 Hf at 2.14 to 2.25 Å in the perfect crystal.", "r²SCAN": -0.53, "HSE06": -0.55, "PBEsol": -0.48}], "agreement": {"margin": 0.1, "all methods": {"on_each_member's_sign": {"agree": 2, "disagree": 0}, "on_each_pair's_order": {"agree": 1, "disagree": 0}}, "HSE06 against r²SCAN": {"on_each_member's_sign": {"agree": 2, "disagree": 0}, "on_each_pair's_order": {"agree": 1, "disagree": 0}, "mean_difference": -0.005, "mean_absolute_difference_as_percent_of_the_mean_size": 3.1, "mean_absolute_difference_in_changes_between_members_as_percent_of_their_mean_size": 3.1}, "PBEsol against r²SCAN": {"on_each_member's_sign": {"agree": 2, "disagree": 0}, "on_each_pair's_order": {"agree": 1, "disagree": 0}, "mean_difference": 0.015, "mean_absolute_difference_as_percent_of_the_mean_size": 7.1, "mean_absolute_difference_in_changes_between_members_as_percent_of_their_mean_size": 7.1}}}]}